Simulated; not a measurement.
{"formula": "La2Ni8As", "space_group": "Amm2", "property": "Bader charges", "method": {"name": "r²SCAN, with Bader's analysis of the density", "program": "our DFT code", "known_error": "In our tests on over 100 crystals, our DFT code's and VASP's mean charges of an element differed by 0.01 e in the median, and by about 0.3 e at most, in perchlorates, where our DFT code's match a calculation with all the electrons."}, "notes": ["Sites are numbered by element in the order of the structure's list, and are given only where an element's atoms differ by 0.05 e or more.", "A Bader charge is not an oxidation state: in a salt it's usually smaller, and in an alloy it also counts how the atoms share the space.", "Our own script averages the atoms' charges, and gives any maximum of the density on a bond between two like atoms of a non-metal or metalloid to those atoms.", "Electrons between the atoms, as in an electride, count as an atom's unless the density has a maximum there."], "caution": "The crystal's structure or ground state is in some doubt; see the notes after the results.", "structure": {"cell": {"a": 3.975, "b": 16.729, "c": 4.932}, "sites": [["La", "4d", 0, 0.123, 0], ["Ni", "2a", 0, 0, 0.4757], ["Ni", "2b", 0.5, 0, 0.1898], ["Ni", "4d", 0, 0.2091, 0.498], ["Ni", "4e", 0.5, 0.1222, 0.4905], ["Ni", "4e", 0.5, 0.2498, 0.2454], ["As", "2b", 0.5, 0, 0.7186]], "relaxed_in": "r²SCAN", "starting_structure": "a guess, made by putting other elements into a structure that a learned potential had relaxed, and scaling its cell"}, "values": {"mean_charges_e": {"La": 1.47, "Ni": -0.29, "As": -0.65}, "charges_of_unlike_sites_e": {"Ni1": -0.17, "Ni2": -0.38, "Ni3": -0.31, "Ni4": -0.26, "Ni5": -0.29}, "mean_basin_volumes_Å3": {"La": 19.6, "Ni": 13.4, "As": 17.7}}, "ground_state": {"method": "r²SCAN", "program": "our DFT code", "energy_above_hull_meV_per_atom": 83, "magnetic_order": "antiferromagnetic", "kind_of_order_is_decided_in_this_method": false}, "notes_on_the_results": {"notes": ["The remaining notes are on the crystal's structure and ground state.", "The magnetic order is undecided, since the lowest states are too close to rank with confidence. DFT often gives a metal weak moments that the real one lacks, so this one's may not be real."]}, "run_times": {"this_property": ["Our DFT code, r²SCAN single point with Bader charges (22 atoms, 288 k-points, spin-polarised): 5.9 min on 16 vCPUs (Intel Xeon)."]}}